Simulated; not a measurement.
{"subject": "Diffusion of Al along the (10-13)[1-210] symmetric tilt boundary of Ru (hcp)", "series": ["Solutes and the host's own atoms diffusing along the (10-13)[1-210] symmetric tilt boundary of Ru (hcp), in which the moving element changes", "Diffusion of Al along grain boundaries of Ru (hcp), in which the boundary changes", "Diffusion of Al along the (10-13)[1-210] symmetric tilt boundary of metals, in which the host changes"], "method": "Plane-wave PAW r²SCAN, at a cutoff of 450 eV, with no spin–orbit coupling, zero-point energy, tunnelling or entropy. The periodic cell has 132 sites and one defect, 8.1 Å from its images. Its size is fixed, as are the atoms at its second boundary, 13.5 Å away. The perfect crystal's cell has 96 sites, and meshes that are about as dense. A learned potential proposed the defect's forms and the hops between them, some of several atoms at once, within about 4.5 Å of the boundary. An optimiser of ours then relaxed on r²SCAN's forces the forms that might be lowest, and the forms and saddles of the lowest routes, aiming at 0.03 eV/Å, on 6 k-points and with a Gaussian smearing of 0.25 eV. Those runs had no spin. It passed by those of the host's hops that the potential, corrected by the case's DFT results, put about 0.3 eV or more under their route's top. Hops in which atoms pass from site to site in a ring round the cell were left out. Each relaxed hop was traced from end to end, in steps that move no atom by more than about 1 Å, so a short one may have no points but its ends and its top. No frequencies were calculated. Each energy is a single point on 30 k-points, with a search for lower electronic states, extrapolated from a smearing of 0.15 eV. There the program solves a few k-points and interpolates to the rest, and the search's trials take a coarser mesh. The other methods are such single points on r²SCAN's deciding structures, on 30 k-points, scaled to their own volume of Ru: PBEsol (360 eV, lengths × 0.9954) and RPBE (360 eV, lengths × 1.0116). Lengths, charges and moments are r²SCAN's. A route is a chain of hops that carries Al on without end, at least partly along the named direction, and its migration barrier is its highest point over that defect's lowest form. A guest and its vacancy or extra atom travel together, within about half the cell's width, so routes on which they part are left out. Each activation energy counts from the lowest state in its own cell, so where the boundary binds the mover it can have a higher one than the crystal and still carry more. An activation energy adds the cost of forming that defect from the lowest state of Al in the same cell, with the host's atoms taken from or given to the perfect crystal.", "known_errors": "In random cases without a gap, a second search, twice as hard and on another potential, changed the easiest direction's value by 0.03 eV on average (2% of the mean value), and by over 0.1 eV in 4 of 32, and the other direction's by 0.02 eV on average (1% of the mean value), and by over 0.1 eV in 3 of 32. In tests, mostly of metals' grain boundaries, a new search in a cell of about twice the area changed the easiest direction's value by 0.15 eV on average (8% of the mean value), and by over 0.1 eV in 7 of 12, and the other direction's by 0.13 eV on average (6% of the mean value), and by over 0.1 eV in 3 of 11. One ordered boundary or interface at 0 K isn't a real one, which is more disordered and has many routes.", "lab_check": "This sort missed its lab check, of activation energies in metals. Differences between guests in one metal were off by 0.41 eV, or 148% of their measured size. Differences between metals' self-diffusion were off by 0.50 eV, or 54% of their measured size. Most guests' measurements are of the triple product, which includes segregation, and were compared with the route's top over the guest in the perfect crystal. The median of three of our higher-energy boundaries stood for a polycrystal. Each was taken in its easiest direction, though a real polycrystal needs the harder ones too.", "clean_boundary": {"method": "r²SCAN", "crystal": "hcp", "disorientation_deg": 62.47, "energy_J_m2": 0.772, "excess_volume_A": 0.11, "work_of_separation_J_m2": 5.85, "roomiest_hole_radius_A": 2.06, "roomiest_hole_radius_in_the_bulk_A": 1.89, "repeat_in_coincidence_cells": 1, "found_by": "A search of 1,768 trials on interatomic potentials, ranked by the learned PET-MAD, varied the grains' slide, the boundary's number of atoms and its repeat, at the crystal's composition. r²SCAN relaxed the lowest candidates, and this is the lowest of those that ended soundly, or the simplest that ties with it."}, "in_the_perfect_crystal": [{"defect": "Al on a site", "searched": {"PET-MAD": {"starts": 5, "forms": 1}, "r²SCAN": {"forms": 1}}, "forms": [{"form": "A", "Al": {"neighbours_A": {"Ru": [2.66, 2.66, 2.67, 2.67, 2.67, 2.67, 2.72, 2.72, 2.72, 2.72, 2.72, 2.72]}, "next_atom_beyond_those_A": 3.78, "Voronoi_volume_A3": 13.8, "from_the_nearest_Ru_site_A": 0.0, "Bader_charge_e": 2.05}, "over_the_lowest_form_eV": {"r²SCAN": 0.0}}], "lowest_form_over_the_lowest_state_of_Al_here_eV": {"r²SCAN": 0.0, "PBEsol": 0.0, "RPBE": 0.0}}, {"defect": "Al in place of Ru, with one Ru vacancy", "searched": {"PET-MAD": {"starts": 40, "forms": 11, "paths": 29}, "r²SCAN": {"forms": 8, "paths": 3, "further_tops_looked_at": 2}}, "forms": [{"form": "A", "Al": {"neighbours_A": {"Ru": [2.63, 2.63, 2.67, 2.67, 2.69, 2.71, 2.71, 2.71, 2.71, 2.75, 2.76]}, "next_atom_beyond_those_A": 3.73, "Voronoi_volume_A3": 15.0, "from_the_nearest_Ru_site_A": 0.06, "Bader_charge_e": 1.97}, "emptiest_Ru_site_before_it_was_emptied": {"neighbours_A": {"Ru": [2.64, 2.64, 2.64, 2.64, 2.64, 2.64, 2.7, 2.7, 2.7, 2.7, 2.7, 2.7]}, "next_atom_beyond_those_A": 3.78, "Voronoi_volume_A3": 13.5}, "nearest_atom_to_that_site_now_A": 2.58, "Al_to_that_A": 2.58, "over_the_lowest_form_eV": {"r²SCAN": 0.0}}, {"form": "B", "Al": {"neighbours_A": {"Ru": [2.65, 2.65, 2.65, 2.65, 2.68, 2.68, 2.68, 2.73, 2.73, 2.75, 2.79]}, "next_atom_beyond_those_A": 3.73, "Voronoi_volume_A3": 15.0, "from_the_nearest_Ru_site_A": 0.04, "Bader_charge_e": 1.96}, "emptiest_Ru_site_before_it_was_emptied": {"neighbours_A": {"Ru": [2.64, 2.64, 2.64, 2.64, 2.64, 2.64, 2.7, 2.7, 2.7, 2.7, 2.7, 2.7]}, "next_atom_beyond_those_A": 3.78, "Voronoi_volume_A3": 13.5}, "nearest_atom_to_that_site_now_A": 2.61, "Al_to_that_A": 2.66, "over_the_lowest_form_eV": {"r²SCAN": 0.08}}], "lowest_form_over_the_lowest_state_of_Al_here_eV": {"r²SCAN": 2.63, "PBEsol": 2.81, "RPBE": 2.46}, "main_hops": [{"hop": 1, "between_forms": ["B", "B"], "atoms_that_move_A": [["Al", 2.62]], "Al_at_the_top": {"neighbours_A": {"Ru": [2.37, 2.44, 2.44, 2.53, 2.86, 2.86, 2.86, 2.86]}, "next_atom_beyond_those_A": 3.48, "Voronoi_volume_A3": 16.9, "Bader_charge_e": 2.01}, "top_over_its_two_ends_eV": {"r²SCAN": [0.86, 0.86]}, "top_over_the_lowest_form_eV": {"r²SCAN": 0.94}}, {"hop": 2, "between_forms": ["B", "B"], "atoms_that_move_A": [["Ru", 2.73]], "Ru_at_the_top": {"neighbours_A": {"Al": [2.4], "Ru": [2.45, 2.45, 2.56, 2.8, 2.8, 2.8, 2.81]}, "next_atom_beyond_those_A": 3.44, "Voronoi_volume_A3": 16.8, "Bader_charge_e": -0.35}, "top_over_its_two_ends_eV": {"r²SCAN": [2.04, 2.04]}, "top_over_the_lowest_form_eV": {"r²SCAN": 2.12}}, {"hop": 3, "between_forms": ["A", "B"], "atoms_that_move_A": [["Ru", 2.63]], "Ru_at_the_top": {"neighbours_A": {"Ru": [2.42, 2.47, 2.47], "Al": [2.46]}, "next_atom_beyond_those_A": 2.91, "Voronoi_volume_A3": 17.3, "Bader_charge_e": -0.31}, "top_over_its_two_ends_eV": {"r²SCAN": [2.12, 2.04]}, "top_over_the_lowest_form_eV": {"r²SCAN": 2.12}}], "lowest_route_in_any_direction": {"hops_in_a_repeat": 5, "repeat_A": 2.7, "highest_hop": 3, "migration_barrier_eV": {"r²SCAN": 2.12, "PBEsol": 2.23, "RPBE": 1.97}}}, {"defect": "Al as an interstitial, or on a site beside an interstitial Ru atom", "not_calculated": "The learned potential put this defect's forms, and any routes that it found, over 1 eV above another's."}], "at_the_boundary": [{"defect": "Al on a site", "searched": {"PET-MAD": {"starts": 24, "forms": 8}, "r²SCAN": {"forms": 3}}, "forms": [{"form": "A", "Al": {"height_A": 1.23, "neighbours_A": {"Ru": [2.5, 2.61, 2.64, 2.64, 2.68, 2.68, 2.72, 2.75, 2.75, 2.75, 2.75]}, "next_atom_beyond_those_A": 3.66, "Voronoi_volume_A3": 14.2, "from_the_nearest_Ru_site_A": 0.08, "Bader_charge_e": 1.99}, "over_the_lowest_form_eV": {"r²SCAN": 0.0}}], "lowest_form_over_the_lowest_state_of_Al_here_eV": {"r²SCAN": 0.0, "PBEsol": 0.0, "RPBE": 0.0}}, {"defect": "Al in place of Ru, with one Ru vacancy", "searched": {"PET-MAD": {"starts": 174, "forms": 145, "paths": 295}, "r²SCAN": {"forms": 16, "paths": 14, "further_tops_looked_at": 18}}, "forms": [{"form": "A", "Al": {"height_A": 1.22, "neighbours_A": {"Ru": [2.48, 2.59, 2.63, 2.66, 2.66, 2.69, 2.7, 2.73, 2.74, 2.82]}, "next_atom_beyond_those_A": 3.61, "Voronoi_volume_A3": 15.3, "from_the_nearest_Ru_site_A": 0.08, "Bader_charge_e": 1.98}, "emptiest_Ru_site_before_it_was_emptied": {"height_A": 1.26, "neighbours_A": {"Ru": [2.51, 2.6, 2.6, 2.6, 2.65, 2.65, 2.7, 2.7, 2.7, 2.7, 2.78]}, "next_atom_beyond_those_A": 3.69, "Voronoi_volume_A3": 13.8}, "nearest_atom_to_that_site_now_A": 2.39, "Al_to_that_A": 2.73, "over_the_lowest_form_eV": {"r²SCAN": 0.0}}, {"form": "B", "Al": {"height_A": 0.96, "neighbours_A": {"Ru": [2.63, 2.67, 2.67, 2.72, 2.72, 2.75, 2.75, 2.81, 2.81, 2.82]}, "next_atom_beyond_those_A": 3.52, "Voronoi_volume_A3": 17.1, "from_the_nearest_Ru_site_A": 0.31, "Bader_charge_e": 1.8}, "emptiest_Ru_site_before_it_was_emptied": {"height_A": 1.26, "neighbours_A": {"Ru": [2.51, 2.6, 2.6, 2.6, 2.65, 2.65, 2.7, 2.7, 2.7, 2.7, 2.78]}, "next_atom_beyond_those_A": 3.69, "Voronoi_volume_A3": 13.8}, "nearest_atom_to_that_site_now_A": 2.22, "Al_to_that_A": 2.22, "over_the_lowest_form_eV": {"r²SCAN": 0.03}}, {"form": "C", "Al": {"height_A": 1.23, "neighbours_A": {"Ru": [2.49, 2.59, 2.63, 2.65, 2.66, 2.67, 2.72, 2.74, 2.75, 2.75, 2.78]}, "next_atom_beyond_those_A": 3.6, "Voronoi_volume_A3": 14.1, "from_the_nearest_Ru_site_A": 0.08, "Bader_charge_e": 1.99}, "emptiest_Ru_site_before_it_was_emptied": {"height_A": 1.26, "neighbours_A": {"Ru": [2.51, 2.6, 2.6, 2.6, 2.65, 2.65, 2.7, 2.7, 2.7, 2.7, 2.78]}, "next_atom_beyond_those_A": 3.69, "Voronoi_volume_A3": 13.8}, "nearest_atom_to_that_site_now_A": 2.37, "Al_to_that_A": 3.7, "over_the_lowest_form_eV": {"r²SCAN": 0.09}}, {"form": "D", "Al": {"height_A": 1.29, "neighbours_A": {"Ru": [2.65, 2.66, 2.69, 2.7, 2.71, 2.71, 2.72, 2.72, 2.75, 2.75, 2.76]}, "next_atom_beyond_those_A": 3.71, "Voronoi_volume_A3": 15.3, "from_the_nearest_Ru_site_A": 0.08, "Bader_charge_e": 1.92}, "emptiest_Ru_site_before_it_was_emptied": {"height_A": 0.0, "neighbours_A": {"Ru": [2.63, 2.63, 2.64, 2.64, 2.64, 2.64, 2.7, 2.7, 2.7, 2.7, 2.7, 2.7]}, "next_atom_beyond_those_A": 3.77, "Voronoi_volume_A3": 13.4}, "nearest_atom_to_that_site_now_A": 2.56, "Al_to_that_A": 2.56, "over_the_lowest_form_eV": {"r²SCAN": 0.58}}, {"form": "E", "Al": {"height_A": 0.03, "neighbours_A": {"Ru": [2.71, 2.72, 2.74, 2.74, 2.75, 2.75, 2.76, 2.76, 2.77, 2.78, 2.78]}, "next_atom_beyond_those_A": 3.82, "Voronoi_volume_A3": 16.0, "from_the_nearest_Ru_site_A": 0.05, "Bader_charge_e": 1.79}, "emptiest_Ru_site_before_it_was_emptied": {"height_A": 2.32, "neighbours_A": {"Ru": [2.6, 2.65, 2.65, 2.67, 2.67, 2.69, 2.7, 2.7, 2.73, 2.73, 2.73, 2.73]}, "next_atom_beyond_those_A": 3.75, "Voronoi_volume_A3": 13.7}, "nearest_atom_to_that_site_now_A": 2.58, "Al_to_that_A": 2.7, "over_the_lowest_form_eV": {"r²SCAN": 0.93}}, {"form": "F", "Al": {"height_A": 2.28, "neighbours_A": {"Ru": [2.6, 2.66, 2.66, 2.71, 2.72, 2.73, 2.74, 2.75, 2.75, 2.75, 2.76]}, "next_atom_beyond_those_A": 3.71, "Voronoi_volume_A3": 15.4, "from_the_nearest_Ru_site_A": 0.05, "Bader_charge_e": 1.9}, "emptiest_Ru_site_before_it_was_emptied": {"height_A": 0.0, "neighbours_A": {"Ru": [2.7, 2.7, 2.71, 2.71, 2.71, 2.71, 2.73, 2.73, 2.73, 2.73, 2.78, 2.78]}, "next_atom_beyond_those_A": 3.77, "Voronoi_volume_A3": 14.6}, "nearest_atom_to_that_site_now_A": 2.68, "Al_to_that_A": 2.68, "over_the_lowest_form_eV": {"r²SCAN": 1.12}}, {"form": "G", "Al": {"height_A": 1.32, "neighbours_A": {"Ru": [2.62, 2.65, 2.67, 2.69, 2.69, 2.7, 2.74, 2.77, 2.77, 2.8, 2.82]}, "next_atom_beyond_those_A": 3.71, "Voronoi_volume_A3": 15.5, "from_the_nearest_Ru_site_A": 0.05, "Bader_charge_e": 1.93}, "emptiest_Ru_site_before_it_was_emptied": {"height_A": 1.33, "neighbours_A": {"Ru": [2.6, 2.64, 2.64, 2.65, 2.65, 2.66, 2.7, 2.7, 2.71, 2.71, 2.78, 2.78]}, "next_atom_beyond_those_A": 3.75, "Voronoi_volume_A3": 13.7}, "nearest_atom_to_that_site_now_A": 2.55, "Al_to_that_A": 2.67, "over_the_lowest_form_eV": {"r²SCAN": 1.18}}], "lowest_form_over_the_lowest_state_of_Al_here_eV": {"r²SCAN": 1.86, "PBEsol": 2.02, "RPBE": 1.75}, "main_hops": [{"hop": 1, "between_forms": ["A", "A"], "atoms_that_move_A": [["Al", 2.75]], "Al_at_the_top": {"height_A": 1.02, "neighbours_A": {"Ru": [2.37, 2.49, 2.59, 2.6, 2.64, 2.79, 2.83, 3.01, 3.05]}, "next_atom_beyond_those_A": 3.45, "Voronoi_volume_A3": 16.7, "Bader_charge_e": 1.97}, "top_over_its_two_ends_eV": {"r²SCAN": [0.3, 0.3]}, "top_over_the_lowest_form_eV": {"r²SCAN": 0.3}}, {"hop": 2, "between_forms": ["B", "C"], "atoms_that_move_A": [["Ru", 2.7]], "Ru_at_the_top": {"height_A": 0.97, "neighbours_A": {"Ru": [2.44, 2.5, 2.62, 2.66, 2.69, 2.93, 2.96], "Al": [2.44]}, "next_atom_beyond_those_A": 3.22, "Voronoi_volume_A3": 16.4, "Bader_charge_e": -0.41}, "top_over_its_two_ends_eV": {"r²SCAN": [1.11, 1.05]}, "top_over_the_lowest_form_eV": {"r²SCAN": 1.14}}, {"hop": 3, "between_forms": ["A", "C"], "atoms_that_move_A": [["Ru", 2.24]], "Ru_at_the_top": {"height_A": 0.01, "neighbours_A": {"Ru": [2.44, 2.56, 2.58]}, "next_atom_beyond_those_A": 2.85, "Voronoi_volume_A3": 18.1, "Bader_charge_e": 0.11, "moment_muB": 1.12}, "top_over_its_two_ends_eV": {"r²SCAN": [1.16, 1.07]}, "top_over_the_lowest_form_eV": {"r²SCAN": 1.16}}, {"hop": 4, "between_forms": ["F", "E"], "atoms_that_move_A": [["Al", 2.65]], "Al_at_the_top": {"height_A": 1.21, "neighbours_A": {"Ru": [2.42, 2.43, 2.5, 2.5]}, "next_atom_beyond_those_A": 2.9, "Voronoi_volume_A3": 18.2, "Bader_charge_e": 1.91}, "top_over_its_two_ends_eV": {"r²SCAN": [0.77, 0.96]}, "top_over_the_lowest_form_eV": {"r²SCAN": 1.89}}, {"hop": 5, "between_forms": ["G", "one that isn't listed"], "atoms_that_move_A": [["Ru", 2.84]], "Ru_at_the_top": {"height_A": 0.71, "neighbours_A": {"Al": [2.44], "Ru": [2.48, 2.48, 2.64, 2.81, 2.84, 2.86, 2.89]}, "next_atom_beyond_those_A": 3.49, "Voronoi_volume_A3": 17.7, "Bader_charge_e": -0.32}, "top_over_the_lowest_form_eV": {"r²SCAN": 2.74}}, {"hop": 6, "between_forms": ["G", "D"], "atoms_that_move_A": [["Ru", 2.69]], "Ru_at_the_top": {"height_A": 0.67, "neighbours_A": {"Ru": [2.41, 2.48, 2.59, 2.82, 2.95, 2.98], "Al": [2.46]}, "next_atom_beyond_those_A": 3.07, "Voronoi_volume_A3": 17.4, "Bader_charge_e": -0.34}, "top_over_its_two_ends_eV": {"r²SCAN": [1.62, 2.22]}, "top_over_the_lowest_form_eV": {"r²SCAN": 2.8}}], "lowest_route_along_[1-210]": {"hops_in_a_repeat": 5, "repeat_A": {"[1-210]": 2.7, "[30-3-2]": 0.0}, "highest_hop": 3, "migration_barrier_eV": {"r²SCAN": 1.16, "PBEsol": 1.21, "RPBE": 1.09}}, "lowest_route_along_[30-3-2]": {"hops_in_a_repeat": 15, "repeat_A": {"[1-210]": 1.35, "[30-3-2]": 8.22}, "highest_hop": 6, "migration_barrier_eV": {"r²SCAN": 2.8, "PBEsol": 2.95, "RPBE": 2.61}}}, {"defect": "Al as an interstitial, or on a site beside an interstitial Ru atom", "not_calculated": "The learned potential put this defect's forms, and any routes that it found, over 1 eV above another's."}], "result": {"in the perfect crystal": {"carried_in_r²SCAN_by": "Al in place of Ru, with one Ru vacancy", "activation_energy_eV": {"r²SCAN": 4.75, "PBEsol": 5.04, "RPBE": 4.43}}, "along [1-210]": {"carried_in_r²SCAN_by": "Al in place of Ru, with one Ru vacancy", "activation_energy_eV": {"r²SCAN": 3.02, "PBEsol": 3.24, "RPBE": 2.84}}, "along [30-3-2]": {"carried_in_r²SCAN_by": "Al in place of Ru, with one Ru vacancy", "activation_energy_eV": {"r²SCAN": 4.66, "PBEsol": 4.98, "RPBE": 4.36}}, "easiest_top_over_the_lowest_state_in_the_perfect_crystal_eV": {"r²SCAN": 2.51, "PBEsol": 2.68, "RPBE": 2.35}, "easiest_direction_less_the_perfect_crystal_eV": {"r²SCAN": -1.74, "PBEsol": -1.8, "RPBE": -1.6}, "with_the_segregation_energy_counted": {"about": "That difference plus the segregation energy is the change in the activation energy of the flux of Al, while it's dilute and in equilibrium with the perfect crystal. A strongly bound one soon fills its sites, and then gains less.", "easiest_direction_less_the_perfect_crystal_eV": {"r²SCAN": -2.25, "PBEsol": -2.36, "RPBE": -2.08}, "agreement": "The methods agree on the sign. In r²SCAN, PBEsol and RPBE that flux has a lower activation energy along the boundary. They span 0.28 eV, or 12% of the largest."}, "log10_rates": {"about": "The common logarithm of (kT/h) exp(−E/kT), per second, with that activation energy as E. The prefactor is assumed, and entropies and correlation are left out, so it may be off by a few powers of ten.", "at_100_C": {"easiest direction": {"r²SCAN": -27.9, "PBEsol": -30.9, "RPBE": -25.5, "spread": 5.4}, "perfect crystal": {"r²SCAN": -51.3, "PBEsol": -55.2, "RPBE": -46.9, "spread": 8.3}}, "at_400_C": {"easiest direction": {"r²SCAN": -9.5, "PBEsol": -11.1, "RPBE": -8.1, "spread": 3.0}, "perfect crystal": {"r²SCAN": -22.4, "PBEsol": -24.6, "RPBE": -20.0, "spread": 4.6}}}}, "structures": {"of": "Al in place of Ru, with one Ru vacancy, at the boundary, relaxed in r²SCAN", "cell_A": [[8.1123, 0.0, 0.0], [4.0562, 8.2173, 0.0], [0.0, 0.0, 26.9493]], "boundary_at_z_A": 13.47, "symbols": "Ru Ru Ru Ru Ru Ru Ru Ru Ru Ru Ru Ru Ru Ru Ru Ru Ru Ru Ru Ru Ru Ru Ru Ru Ru Ru Ru Ru Ru Ru Ru Ru Ru Ru Ru Ru Ru Ru Ru Ru Ru Ru Ru Ru Ru Ru Ru Ru Ru Ru Ru Ru Ru Ru Ru Ru Ru Ru Ru Ru Ru Ru Ru Ru Ru Ru Ru Ru Ru Ru Ru Ru Ru Ru Ru Ru Ru Ru Ru Ru Ru Ru Ru Ru Ru Ru Ru Ru Ru Ru Ru Ru Ru Ru Ru Ru Ru Ru Ru Ru Ru Ru Ru Ru Ru Ru Ru Ru Ru Ru Ru Ru Ru Ru Ru Ru Ru Ru Ru Ru Ru Ru Ru Ru Ru Ru Ru Ru Ru Ru Al", "lowest_form_A": [[2.03, 3.55, 0.0], [-0.68, 7.32, 0.0], [2.03, 1.07, 1.26], [0.68, 5.48, 1.33], [0.68, 5.48, 25.62], [2.03, 1.07, 25.69], [4.73, 3.55, 0.0], [2.03, 7.32, 0.0], [4.73, 1.07, 1.26], [3.38, 5.48, 1.33], [3.38, 5.48, 25.62], [4.73, 1.07, 25.69], [7.44, 3.55, 0.0], [4.73, 7.32, 0.0], [7.44, 1.07, 1.26], [6.08, 5.48, 1.33], [6.08, 5.48, 25.62], [7.44, 1.07, 25.69], [0.67, 3.08, 2.33], [-0.68, 7.54, 2.62], [-0.68, 5.11, 3.58], [2.02, 1.35, 3.85], [0.67, 7.11, 4.83], [0.67, 3.35, 5.0], [0.67, 0.89, 6.06], [-0.68, 5.34, 6.24], [2.02, 2.9, 7.25], [0.68, 7.34, 7.46], [0.67, 4.9, 8.48], [0.66, 1.13, 8.67], [-0.67, 6.92, 9.68], [2.01, 3.13, 9.9], [2.01, 0.69, 10.87], [0.7, 5.12, 11.14], [0.68, 2.73, 12.15], [-0.66, 4.68, 13.48], [2.02, 0.92, 13.48], [-0.65, 7.13, 14.74], [0.68, 2.71, 14.78], [0.68, 5.12, 15.78], [2.04, 0.67, 16.08], [2.04, 3.11, 17.04], [-0.67, 6.88, 17.29], [0.68, 1.11, 18.27], [0.69, 4.87, 18.45], [0.69, 7.31, 19.48], [2.04, 2.88, 19.69], [-0.67, 5.33, 20.71], [0.68, 0.89, 20.9], [0.68, 3.33, 21.94], [0.68, 7.1, 22.11], [2.03, 1.34, 23.1], [-0.67, 5.1, 23.37], [-0.67, 7.54, 24.32], [0.68, 3.08, 24.62], [3.38, 3.08, 2.33], [2.03, 7.54, 2.62], [2.03, 5.1, 3.58], [4.73, 1.35, 3.85], [3.37, 7.11, 4.83], [3.38, 3.34, 5.02], [3.38, 0.89, 6.06], [2.02, 5.34, 6.24], [4.72, 2.91, 7.26], [3.36, 7.34, 7.48], [3.36, 4.89, 8.49], [3.37, 1.13, 8.69], [2.01, 6.93, 9.72], [4.72, 3.16, 9.92], [4.74, 0.71, 10.85], [3.37, 5.15, 11.16], [3.37, 2.73, 12.14], [2.03, 4.66, 13.5], [4.75, 0.9, 13.46], [2.04, 7.12, 14.6], [3.4, 2.71, 14.78], [3.4, 5.12, 15.78], [4.76, 0.67, 16.06], [4.74, 3.11, 17.04], [2.04, 6.87, 17.22], [3.4, 1.11, 18.27], [3.38, 4.88, 18.45], [3.38, 7.32, 19.48], [4.74, 2.89, 19.69], [2.03, 5.32, 20.71], [3.39, 0.88, 20.9], [3.39, 3.33, 21.94], [3.38, 7.1, 22.12], [4.74, 1.34, 23.1], [2.03, 5.09, 23.37], [2.03, 7.54, 24.32], [3.38, 3.08, 24.62], [6.08, 3.08, 2.33], [4.73, 7.54, 2.62], [4.73, 5.11, 3.57], [7.43, 1.35, 3.85], [6.08, 7.11, 4.83], [6.08, 3.34, 5.02], [6.08, 0.89, 6.06], [4.72, 5.34, 6.24], [7.43, 2.91, 7.26], [6.08, 7.34, 7.46], [6.08, 4.9, 8.49], [6.07, 1.13, 8.67], [4.72, 6.89, 9.66], [7.44, 3.16, 9.92], [7.39, 0.68, 10.87], [6.05, 5.13, 11.15], [6.08, 2.73, 12.16], [4.6, 7.15, 12.22], [4.72, 4.68, 13.45], [7.45, 0.91, 13.46], [4.77, 7.13, 14.71], [6.08, 2.71, 14.8], [6.1, 5.12, 15.78], [7.44, 0.66, 16.06], [7.45, 3.1, 17.03], [4.74, 6.87, 17.3], [6.09, 1.11, 18.27], [6.1, 4.87, 18.46], [6.09, 7.32, 19.49], [7.44, 2.89, 19.69], [4.74, 5.33, 20.71], [6.09, 0.89, 20.9], [6.09, 3.33, 21.94], [6.09, 7.1, 22.12], [7.44, 1.34, 23.1], [4.73, 5.1, 23.37], [4.73, 7.54, 24.33], [6.08, 3.08, 24.62], [-0.7, 7.09, 12.26]], "top_of_the_easiest_route_A": [[2.03, 3.55, 0.0], [-0.68, 7.32, 0.0], [2.03, 1.07, 1.26], [0.68, 5.48, 1.33], [0.68, 5.48, 25.62], [2.03, 1.07, 25.69], [4.73, 3.55, 0.0], [2.03, 7.32, 0.0], [4.73, 1.07, 1.26], [3.38, 5.48, 1.33], [3.38, 5.48, 25.62], [4.73, 1.07, 25.69], [7.44, 3.55, 0.0], [4.73, 7.32, 0.0], [7.44, 1.07, 1.26], [6.08, 5.48, 1.33], [6.08, 5.48, 25.62], [7.44, 1.07, 25.69], [0.67, 3.08, 2.33], [-0.68, 7.54, 2.63], [-0.68, 5.1, 3.58], [2.03, 1.35, 3.85], [0.68, 7.11, 4.83], [0.67, 3.34, 5.01], [0.67, 0.89, 6.07], [-0.68, 5.34, 6.24], [2.03, 2.9, 7.26], [0.69, 7.33, 7.47], [0.68, 4.9, 8.5], [0.67, 1.12, 8.68], [-0.66, 6.91, 9.67], [2.02, 3.13, 9.9], [2.01, 0.69, 10.86], [0.72, 5.14, 11.19], [0.68, 2.71, 12.15], [-0.66, 4.67, 13.5], [2.02, 0.9, 13.49], [-0.66, 7.13, 14.73], [0.69, 2.7, 14.8], [0.69, 5.14, 15.76], [2.03, 0.66, 16.07], [2.03, 3.11, 17.05], [-0.66, 6.88, 17.28], [0.68, 1.12, 18.26], [0.68, 4.88, 18.45], [0.69, 7.32, 19.48], [2.03, 2.89, 19.69], [-0.67, 5.33, 20.71], [0.68, 0.88, 20.89], [0.68, 3.34, 21.94], [0.68, 7.1, 22.11], [2.03, 1.34, 23.1], [-0.68, 5.1, 23.37], [-0.68, 7.54, 24.32], [0.67, 3.08, 24.62], [3.38, 3.08, 2.33], [2.03, 7.54, 2.62], [2.03, 5.1, 3.58], [4.73, 1.35, 3.85], [3.38, 7.1, 4.83], [3.38, 3.34, 5.02], [3.38, 0.89, 6.07], [2.03, 5.33, 6.25], [4.73, 2.91, 7.27], [3.37, 7.33, 7.48], [3.37, 4.89, 8.5], [3.38, 1.12, 8.7], [2.02, 6.93, 9.71], [4.73, 3.15, 9.92], [4.76, 0.68, 10.87], [3.37, 5.14, 11.19], [3.38, 2.68, 12.15], [2.04, 4.52, 13.47], [4.75, 0.91, 13.48], [2.05, 6.96, 13.46], [3.39, 2.7, 14.8], [3.37, 5.14, 15.76], [4.76, 0.66, 16.08], [4.72, 3.14, 17.03], [2.03, 6.92, 17.23], [3.39, 1.12, 18.27], [3.38, 4.88, 18.45], [3.37, 7.32, 19.48], [4.73, 2.9, 19.69], [2.03, 5.33, 20.7], [3.38, 0.88, 20.89], [3.38, 3.34, 21.94], [3.38, 7.1, 22.12], [4.73, 1.34, 23.1], [2.03, 5.1, 23.37], [2.03, 7.54, 24.32], [3.38, 3.08, 24.62], [6.08, 3.08, 2.33], [4.73, 7.54, 2.63], [4.73, 5.1, 3.58], [7.44, 1.35, 3.85], [6.08, 7.11, 4.83], [6.08, 3.34, 5.02], [6.08, 0.89, 6.06], [4.73, 5.34, 6.24], [7.43, 2.91, 7.26], [6.08, 7.33, 7.46], [6.08, 4.9, 8.5], [6.08, 1.13, 8.68], [4.73, 6.88, 9.67], [7.45, 3.16, 9.93], [7.4, 0.68, 10.86], [6.06, 5.13, 11.16], [6.09, 2.73, 12.15], [4.61, 7.13, 12.22], [4.72, 4.66, 13.47], [7.45, 0.94, 13.47], [4.74, 7.12, 14.7], [6.08, 2.71, 14.8], [6.09, 5.12, 15.78], [7.42, 0.65, 16.08], [7.45, 3.13, 17.03], [4.72, 6.88, 17.29], [6.09, 1.12, 18.26], [6.09, 4.88, 18.45], [6.09, 7.32, 19.48], [7.44, 2.9, 19.69], [4.73, 5.33, 20.71], [6.09, 0.89, 20.9], [6.09, 3.33, 21.93], [6.08, 7.1, 22.11], [7.44, 1.34, 23.1], [4.73, 5.1, 23.37], [4.73, 7.54, 24.32], [6.08, 3.08, 24.62], [-0.7, 7.08, 12.26]]}, "run_times": ["search for forms and paths on the learned potential PET-MAD, 16 runs (95 to 132 atoms): 2 to 2,809 s each on 8 vCPUs (AMD EPYC, Intel Xeon).", "search for forms and paths on the learned potential PET-MAD, 2 runs (131 to 133 atoms): 759 to 5,017 s each on 16 vCPUs (AMD EPYC).", "force constants on the learned potential PET-MAD, from which DFT's optimiser starts, 11 runs (131 to 132 atoms): 34 to 180 s each on 8 vCPUs (AMD EPYC, Intel Xeon).", "r²SCAN relaxations of forms, paths and saddles in the DFT code, 13 runs (131 to 132 atoms): 16 to 102 s each on one H100.", "r²SCAN single point, with a search for lower electronic states, in the DFT code, 14 runs (131 to 132 atoms): 47 to 66 s each on one H100.", "PBEsol stresses of the perfect crystal, for its lattice, in the DFT code (2 atoms): 13 s on 16 vCPUs (AMD EPYC).", "PBEsol single point, with a search for lower electronic states, in the DFT code, 6 runs (131 to 132 atoms): 23 to 26 s each on one H100.", "RPBE stresses of the perfect crystal, for its lattice, in the DFT code (2 atoms): 13 s on 16 vCPUs (AMD EPYC).", "RPBE single point, with a search for lower electronic states, in the DFT code, 6 runs (131 to 132 atoms): 25 to 38 s each on one H100.", "r²SCAN single point, with a search for lower electronic states, in the DFT code (132 atoms): 51 s on one H200.", "PBEsol single point, with a search for lower electronic states, in the DFT code (132 atoms): 24 s on one H200.", "RPBE single point, with a search for lower electronic states, in the DFT code (132 atoms): 26 s on one H200.", "r²SCAN relaxations of forms, paths and saddles in the DFT code, 12 runs (95 to 96 atoms): 205 to 770 s each on 8 vCPUs (AMD EPYC 9755, Intel Xeon Platinum 8488C).", "r²SCAN single point, with a search for lower electronic states, in the DFT code, 7 runs (95 to 96 atoms): 676 to 1,257 s each on 8 vCPUs (AMD EPYC, AMD EPYC 9755).", "PBEsol single point, with a search for lower electronic states, in the DFT code, 5 runs (95 to 96 atoms): 238 to 498 s each on 8 vCPUs (AMD EPYC, AMD EPYC 9755).", "RPBE single point, with a search for lower electronic states, in the DFT code, 5 runs (95 to 96 atoms): 251 to 616 s each on 8 vCPUs (AMD EPYC, AMD EPYC 9755)."]}